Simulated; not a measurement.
{"series": "Selective deposition: Mo(CO)₆ [hexacarbonylmolybdenum] on a layer of BuPO₃H₂ [butylphosphonic acid] on each surface", "what_changes": "the surface", "about": "These values are gathered from the members' own records, and the series may have further members that aren't given here. A pair of members is compared in the methods that have both. The methods disagree on it if two put it in opposite orders, each by more than any stated margin, and it's otherwise too close to tell if one is within that margin. Signs are counted likewise. A percentage is null where the mean size is within the margin. Agreement between methods doesn't show that they're right.", "quantities": [{"quantity": "the whole precursor's adsorption energy on the full layer, in eV", "methods_and_checks": ["Plane-wave PAW DFT on slabs in the DFT code. Learned potentials proposed the structures, r²SCAN+rVV10 converged them, and any other method is a single point on those. Energies have no zero-point terms. Each member has the fastest of its searched reactions, by transition-state theory at 250 °C and 10 Pa, so the sort can change along the series. A product can fall back until its by-product leaves, or until a further step uses it up, which is assumed to take a second. An H atom that splits off an arriving molecule on a metal is assumed not to return. The layer is one packing in a small periodic cell, on an ideal slab, and a missing molecule repeats in every cell. A real layer has a range of gaps, and boundaries and dirt, and can spread aside to make room. A co-reactant can also change it, as by hydrolysing a silane's remaining ligands. So these numbers don't say whether a real film grows. No barrier in a layer has been checked against a measurement. Forty cases on layers were searched again, from another seed and with twice the effort. In r²SCAN+rVV10, 76 bound states moved by 0.06 eV on average (5% of the binding), and three were lower by 0.2 to 0.9 eV. 126 reactions' tops moved by 0.15 eV (13% of their mean distance from the gas's level): 12 were lower by 0.2 to 1.3 eV, and 14 higher by 0.2 to 1.0. So the fastest rate at 250 °C moved over a hundredfold on 17 of 75 faces. Both searches share their potentials and their rules for sites, and can miss the same path. These are calculated steps on ideal slabs, and no forecast of whether or where a film grows, even where the methods agree. A rule that we built on such steps called 22 of 50 published cases of selective deposition rightly (44%), where always saying “no selectivity” gets 25."], "members": [{"member": "amorphous Al₂O₃ with 7.2 OH per nm²", "r²SCAN+rVV10": -0.47, "rev-vdW-DF2": -0.4, "optB88-vdW": -0.64, "HSE06-D3(BJ)": -0.49, "ωB97M-V": -0.52}, {"member": "amorphous SiO₂ with 4.1 OH per nm²", "r²SCAN+rVV10": -0.82, "rev-vdW-DF2": -0.65, "optB88-vdW": -1.02, "HSE06-D3(BJ)": -0.82, "ωB97M-V": -0.89}]}, {"quantity": "the energy of the fastest reaction's top on the full layer, from the reactants, in eV"}, {"quantity": "the whole precursor's adsorption energy on the layer with one molecule missing, in eV", "methods_and_checks": ["Plane-wave PAW DFT on slabs in the DFT code. Learned potentials proposed the structures, r²SCAN+rVV10 converged them, and any other method is a single point on those. Energies have no zero-point terms. Each member has the fastest of its searched reactions, by transition-state theory at 250 °C and 10 Pa, so the sort can change along the series. A product can fall back until its by-product leaves, or until a further step uses it up, which is assumed to take a second. An H atom that splits off an arriving molecule on a metal is assumed not to return. The layer is one packing in a small periodic cell, on an ideal slab, and a missing molecule repeats in every cell. A real layer has a range of gaps, and boundaries and dirt, and can spread aside to make room. A co-reactant can also change it, as by hydrolysing a silane's remaining ligands. So these numbers don't say whether a real film grows. No barrier in a layer has been checked against a measurement. Forty cases on layers were searched again, from another seed and with twice the effort. In r²SCAN+rVV10, 76 bound states moved by 0.06 eV on average (5% of the binding), and three were lower by 0.2 to 0.9 eV. 126 reactions' tops moved by 0.15 eV (13% of their mean distance from the gas's level): 12 were lower by 0.2 to 1.3 eV, and 14 higher by 0.2 to 1.0. So the fastest rate at 250 °C moved over a hundredfold on 17 of 75 faces. Both searches share their potentials and their rules for sites, and can miss the same path. These are calculated steps on ideal slabs, and no forecast of whether or where a film grows, even where the methods agree. A rule that we built on such steps called 22 of 50 published cases of selective deposition rightly (44%), where always saying “no selectivity” gets 25."], "members": [{"member": "amorphous Al₂O₃ with 7.2 OH per nm²", "r²SCAN+rVV10": -0.62, "rev-vdW-DF2": -0.49, "optB88-vdW": -0.83, "HSE06-D3(BJ)": -0.62, "ωB97M-V": -0.71}, {"member": "amorphous SiO₂ with 4.1 OH per nm²", "r²SCAN+rVV10": -0.86, "rev-vdW-DF2": -0.77, "optB88-vdW": -1.26, "HSE06-D3(BJ)": -0.9, "ωB97M-V": -0.99}]}, {"quantity": "the energy of the fastest reaction's top on the layer with one molecule missing, from the reactants, in eV"}]}